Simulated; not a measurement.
{"formula": "Nb5Se8", "space_group": "C2/m", "property": "Bader charges", "method": {"name": "r²SCAN, with Bader's analysis of the density", "program": "our DFT code", "known_error": "In our tests on over 100 crystals, our DFT code's and VASP's mean charges of an element differed by 0.01 e in the median, and by about 0.3 e at most, in perchlorates, where our DFT code's match a calculation with all the electrons."}, "notes": ["Sites are numbered by element in the order of the structure's list, and are given only where an element's atoms differ by 0.05 e or more.", "A Bader charge is not an oxidation state: in a salt it's usually smaller, and in an alloy it also counts how the atoms share the space.", "Our own script averages the atoms' charges, and gives any maximum of the density on a bond between two like atoms of a non-metal or metalloid to those atoms.", "Electrons between the atoms, as in an electride, count as an atom's unless the density has a maximum there.", "The remaining notes are on the crystal's structure and ground state.", "r²SCAN can give a metal moments that are too large, or that the real one lacks, and can choose the wrong order."], "caution": "The crystal's structure or ground state is in some doubt; see the notes after the results.", "structure": {"cell": {"a": 12.61, "b": 7.256, "c": 8.661, "beta": 134.81}, "sites": [["Nb", "2a", 0, 0, 0], ["Nb", "4h", 0, 0.3024, 0.5], ["Nb", "4i", 0.282, 0, 0.056], ["Se", "4i", 0.0146, 0, 0.3204], ["Se", "4i", 0.4343, 0, 0.6668], ["Se", "8j", 0.208, 0.2549, 0.174]], "relaxed_in": "r²SCAN", "starting_structure": "a guess, made by putting other elements into another crystal's structure, and relaxing or resizing it with learned potentials"}, "values": {"mean_charges_e": {"Nb": 1.42, "Se": -0.89}, "charges_of_unlike_sites_e": {"Nb1": 1.5, "Nb2": 1.35, "Nb3": 1.45, "Se1": -0.94, "Se2": -0.78, "Se3": -0.92}, "mean_basin_volumes_Å3": {"Nb": 14.3, "Se": 26.2}}, "ground_state": {"method": "r²SCAN", "program": "our DFT code", "energy_above_hull_meV_per_atom": 65, "magnetic_order": "ferromagnetic"}, "notes_on_the_results": {"notes": ["The remaining notes are on the crystal's structure and ground state.", "The crystal lies 65 meV per atom above another structure of this formula, one built by analogy with a form of Nb₄VSe₈, in space group P6_3/mmc."]}, "run_times": {"this_property": ["Our DFT code, r²SCAN single point with Bader charges (13 atoms, 384 k-points, spin-polarised): 62 s on 16 vCPUs (AMD EPYC)."]}}